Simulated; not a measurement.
{"property": "ideal tensile strength", "host": "Ru", "host_structure": "hcp", "load": "tension along [0 0 0 1]", "guest": "Pt on 1 of 16 Ru sites", "cell": "Ru15Pt", "series": ["The ideal strength of hcp Ru in tension along [0 0 0 1], with a guest on 1 of 16 Ru sites", "The ideal strength of hcp Ru in tension along [0 0 0 1], by its share of Pt on Ru sites"], "definition": "The crystal is stretched along [0 0 0 1], which is z, with its atoms and the other five stresses relaxed. The x axis is along [2 -1 -1 0]. The guests form an ordered, neutral superlattice, whether or not so much would dissolve. Its planes of guests can set the peak, so a random solution's strength may be quite different. The ideal strength is the first peak of the true stress against the engineering strain, along a path that keeps the cell's periodicity and the symmetry that the load leaves. It is an upper bound for a crystal with no defects, and real ones usually fail far below it.", "method": "r²SCAN, PBEsol and RPBE each relaxed the crystal and followed its own path, in VASP 6.6.1 (a patched build), in a cell of 16 atoms with 486 k-points and Methfessel–Paxton smearing of 0.2 eV. All values are from plane waves to 600 eV and the PAW datasets Ru_sv_GW and Pt_sv_GW. Stresses were corrected for the basis's Pulay stress. An optimiser of ours relaxed whatever the load's symmetry leaves free, until what was left should change the stress by about 1% or 0.02 GPa, though a point, even the peak, can be some 6% high where the crystal is about to give way. The highest point was then nudged, within that symmetry, and relaxed again more tightly. A fall of under 2% or 0.12 GPa isn't counted as a peak. The peak is the highest calculated point, so its strain can be off by half a step, and its stress can be about 2% low. The runs had no spin, and at the highest stress a start from parallel moments found no lower state. With no load, the cell was also relaxed from a shake, which found nothing over 0.015 eV lower. The pure host that it's compared with was followed in the same supercell, with only the symmetry of the guest's site, so that it too can give way by a soft phonon that those allow. The pure host's path, on its own usual k-mesh, was tested near its highest stress, and further back if it was unstable there. The test took the phonons by finite displacements (Phonopy), at the 18 wavevectors of a supercell of 36 atoms with 216 k-points, and long waves in every direction from the elastic constants under that stress. It misses instabilities at other wavevectors, and any that has healed by that strain. Wavevectors are in the conventional cell's reciprocal vectors. There is no spin–orbit coupling, zero-point motion or temperature.", "known_errors": "Values of this sort haven't been checked against measurements. In a sample of cases, a finer k-mesh with less smearing moved most peaks by under 1%, but several metals' by up to 7%. Where a curve pauses, the mesh can also decide whether that pause counts as the first peak, and so change the value severalfold. Single points in a second code, our DFT code, on the same structures gave most peak stresses within 2%, and all over 1 GPa within 6%. A metal's first slope is less certain than its peak. In tests of a metal with a guest, the finer mesh moved changes from the pure host of under 20% by up to 2 percentage points, so a smaller change means little.", "peak_stress_GPa": {"r2SCAN": 38.6, "PBEsol": 41.1, "RPBE": 34.4}, "agreement": "The methods span 6.7 GPa, or 18% of their mean size.", "strain_at_the_peak_percent": {"r2SCAN": 10.0, "PBEsol": 12.5, "RPBE": 11.1}, "how_the_path_ends": {"r2SCAN, PBEsol and RPBE": "The stress passes through a smooth peak."}, "earlier_instability": "Whether a distortion that the path forbids sets in earlier wasn't tested. In r²SCAN, in the pure host, the path becomes unstable at about 7.2% strain and 34.7 GPa, which is 65% of its highest stress of 53.2 in its own cell, by a soft phonon at q = (0, 0.333, 0). So the guest's cell may not reach its peak either.", "pure_host_peak_stress_on_the_same_k_points_GPa": {"r2SCAN": 45.5, "PBEsol": 47.7, "RPBE": 39.8}, "change_from_the_pure_host_percent": {"r2SCAN": -15.2, "PBEsol": -13.8, "RPBE": -13.7}, "agreement_on_the_change": "The methods agree on the sign. They span 1.5 percentage points, or 11% of their mean size.", "unstrained_crystal": {"space_group": "P-6m2 (187)", "conventional_cell_to_which_the_indices_refer_as_a_mean_over_the_supercell": {"r2SCAN": {"a_ang": 2.709, "c_ang": 4.276, "gamma": 120.0}, "PBEsol": {"a_ang": 2.696, "c_ang": 4.262, "gamma": 120.0}, "RPBE": {"a_ang": 2.74, "c_ang": 4.328, "gamma": 120.0}}, "volume_that_the_guest_adds_good_to_about_1_r2SCAN_ang3": 1.5, "structure_r2SCAN": {"cell_ang": [[5.417, 0.0, 0.0], [-2.709, 4.692, 0.0], [0.0, 0.0, 8.553]], "atoms_ang": ["Ru 1.361 0.778 3.240", "Ru 0.000 1.564 5.345", "Ru 1.361 0.778 7.451", "Ru -1.350 3.912 1.069", "Ru 0.000 3.136 3.240", "Ru -1.356 3.909 5.345", "Ru 0.000 3.136 7.451", "Ru 2.709 1.559 1.069", "Ru 4.056 0.778 3.240", "Ru 2.709 1.566 5.345", "Ru 4.056 0.778 7.451", "Ru 1.350 3.912 1.069", "Ru 2.709 3.128 3.215", "Ru 1.356 3.909 5.345", "Ru 2.709 3.128 7.476", "Pt 0.000 1.564 1.069"]}}, "path_r2SCAN": {"columns": ["strain_percent", "stress_GPa", "energy_meV_per_atom", "volume_change_percent", "strain_along_x_percent", "strain_along_y_percent", "the_Ru–Ru_bond_that_stretches_most_ang"], "rows": ["0.0 | -0.02 | 0.0 | 0.0 | 0.0 | 0.0 | 2.642", "1.0 | 5.65 | 2.4 | 0.5 | -0.2 | -0.2 | 2.656", "2.5 | 13.6 | 14.5 | 1.4 | -0.5 | -0.5 | 2.677", "5.0 | 25.4 | 55.3 | 3.0 | -1.0 | -1.0 | 2.713", "7.5 | 34.6 | 117.5 | 4.6 | -1.4 | -1.4 | 2.753", "8.8 | 37.6 | 154.6 | 5.4 | -1.6 | -1.6 | 2.805", "10.0 | 38.6 | 193.7 | 6.1 | -1.8 | -1.8 | 2.89", "12.5 | 37.7 | 271.7 | 7.4 | -2.3 | -2.3 | 3.032", "15.0 | 37.5 | 347.5 | 8.8 | -2.7 | -2.7 | 3.114"]}, "path_PBEsol_strain_percent_and_stress_GPa": "0.0 0.03; 1.0 5.88; 2.5 14.1; 5.0 26.2; 7.5 35.8; 8.8 39.1; 9.4 40.3; 10.0 40.7; 12.5 41.1; 15.0 40.5; 17.5 39.5", "path_RPBE_strain_percent_and_stress_GPa": "0.0 0.03; 1.0 5.06; 2.5 12.1; 5.0 22.4; 7.5 30.5; 8.8 33.2; 10.0 34.2; 11.1 34.4; 12.5 34.0; 15.0 33.6; 17.5 32.5", "at_the_highest_stress_r2SCAN": {"space_group": "P-6m2 (187)", "stresses_xx_yy_zz_yz_xz_xy_GPa_tension_positive": [0.01, 0.01, 38.6, 0.0, 0.0, 0.0], "bonds_in_the_cell_with_their_lengths_unstrained_and_here_ang": ["6 Ru–Ru: 2.64 to 2.89", "12 Ru–Ru: 2.67 to 2.90", "6 Ru–Pt: 2.68 to 2.91", "12 Ru–Ru: 2.62 to 2.72", "6 Ru–Ru: 2.63 to 2.71", "6 Ru–Ru: 2.66 to 2.73", "3 Ru–Ru: 2.72 to 2.69", "5 more sets", "6 Ru–Ru: 2.72 to 2.66", "3 Ru–Ru: 2.71 to 2.64", "3 Ru–Ru: 2.70 to 2.63"], "structure": {"cell_ang": [[5.32, 0.0, 0.0], [-2.66, 4.607, 0.0], [0.0, 0.0, 9.408]], "atoms_ang": ["Ru 1.331 0.767 3.643", "Ru 0.000 1.536 5.880", "Ru 1.331 0.767 8.117", "Ru -1.316 3.847 1.176", "Ru 0.000 3.073 3.643", "Ru -1.342 3.833 5.880", "Ru 0.000 3.073 8.117", "Ru 2.660 1.520 1.176", "Ru 3.989 0.767 3.643", "Ru 2.660 1.550 5.880", "Ru 3.989 0.767 8.117", "Ru 1.316 3.847 1.176", "Ru 2.660 3.072 3.423", "Ru 1.342 3.833 5.880", "Ru 2.660 3.072 8.337", "Pt 0.000 1.536 1.176"]}}, "run_times": ["r²SCAN relaxation of the crystal, in VASP, 2 runs (2 atoms): 38 to 491 s each on 16 vCPUs (AMD EPYC).", "r²SCAN relaxations of the crystal with its guest, in VASP (16 atoms): 3,087 s on 32 vCPUs (AMD EPYC).", "r²SCAN relaxations along the path, in VASP, 11 runs (16 atoms): 1,295 to 1,897 s each on 32 vCPUs (AMD EPYC, Intel Xeon).", "r²SCAN relaxations along the path, in VASP (2 atoms): 994 s on 16 vCPUs (AMD EPYC).", "r²SCAN phonons and stiffness of the unstrained crystal, in VASP (36 atoms): 9,406 s on 32 vCPUs (AMD EPYC).", "r²SCAN phonons and stiffness of the strained crystal, in VASP, 4 runs (36 atoms): 5,567 to 13,178 s each on 32 vCPUs (AMD EPYC, Intel Xeon).", "r²SCAN relaxation of the crystal, in VASP (16 atoms): 401 s on 32 vCPUs (Intel Xeon).", "r²SCAN single point at the peak, and a trial of moments, in VASP (16 atoms): 1,896 s on 32 vCPUs (Intel Xeon).", "PBEsol relaxation of the crystal, in VASP, 2 runs (16 atoms): 425 to 461 s each on 32 vCPUs (AMD EPYC).", "PBEsol relaxations along the path, in VASP, 8 runs (16 atoms): 1,251 to 2,196 s each on 32 vCPUs (AMD EPYC, Intel Xeon).", "RPBE relaxation of the crystal, in VASP, 2 runs (16 atoms): 313 to 551 s each on 32 vCPUs (AMD EPYC).", "RPBE relaxations along the path, in VASP, 9 runs (16 atoms): 1,219 to 1,896 s each on 32 vCPUs (AMD EPYC, Intel Xeon)."]}